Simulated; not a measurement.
{"series": "Paramagnetic pairs with a vacancy of O in rutile GeO₂, at the charge 0", "what_changes": "its partner (a small v is a vacancy)", "about": "These values are gathered from the members' own records, and the series may have further members that aren't given here. A pair of members is compared in the methods that have both. The methods disagree on it if two put it in opposite orders, each by more than any stated margin, and it's otherwise too close to tell if one is within that margin. Signs are counted likewise. A percentage is null where the mean size is within the margin. Agreement between methods doesn't show that they're right.", "quantities": [{"quantity": "the principal hyperfine coupling of ⁷³Ge, for the shell and along the axis where it's largest in HSE06, in MHz", "methods_and_checks": ["These are calculated by DFT in VASP, in HSE06, a dielectric-dependent PBE0, r²SCAN and PBEsol, all at HSE06's static structure, with no spin–orbit coupling. Even in the hybrids, a small isotropic part can be off by tens of per cent or more for that reason, as each record's tests on radicals show. Each cell has one k-point. For the same spin density a coupling goes as 1/S. Against measured couplings, HSE06's median error in size was 7% for nuclei other than transition-metal guests' own, which passed our check, and 39% for those, which missed it: d³ and d⁵ ions were too small, and the d⁷ and d⁸ ions of Co, Ni and Cu too large."], "members": [{"member": "Al_Ge, S = 1/2", "note": "never the lowest charge", "HSE06": -227.0, "DD-PBE0": -227.0, "r²SCAN": -230.0, "PBEsol": -220.0}, {"member": "As_Ge, S = 1/2", "note": "never the lowest charge", "HSE06": -741.0, "DD-PBE0": -742.0, "r²SCAN": -711.0, "PBEsol": -626.0}, {"member": "F_O, S = 1/2", "HSE06": -844.0, "DD-PBE0": -847.0, "r²SCAN": -809.0, "PBEsol": -732.0}, {"member": "Ga_Ge, S = 1/2", "note": "never the lowest charge", "HSE06": -459.0, "DD-PBE0": -459.0, "r²SCAN": -442.0, "PBEsol": -404.0}, {"member": "N_O, S = 1/2", "note": "never the lowest charge", "HSE06": -159.0, "DD-PBE0": -158.0, "r²SCAN": -165.0, "PBEsol": -152.0}], "agreement": {"margin": 1.0, "all methods": {"on_each_member's_sign": {"agree": 5, "disagree": 0}, "on_each_pair's_order": {"agree": 10, "disagree": 0}}, "DD-PBE0 against HSE06": {"on_each_member's_sign": {"agree": 5, "disagree": 0}, "on_each_pair's_order": {"agree": 10, "disagree": 0}, "mean_difference": -0.6, "mean_absolute_difference_as_percent_of_the_mean_size": 0.2, "mean_absolute_difference_in_changes_between_members_as_percent_of_their_mean_size": 0.5}, "r²SCAN against HSE06": {"on_each_member's_sign": {"agree": 5, "disagree": 0}, "on_each_pair's_order": {"agree": 10, "disagree": 0}, "mean_difference": 14.6, "mean_absolute_difference_as_percent_of_the_mean_size": 3.7, "mean_absolute_difference_in_changes_between_members_as_percent_of_their_mean_size": 6.1}, "PBEsol against HSE06": {"on_each_member's_sign": {"agree": 5, "disagree": 0}, "on_each_pair's_order": {"agree": 10, "disagree": 0}, "mean_difference": 59.2, "mean_absolute_difference_as_percent_of_the_mean_size": 12.2, "mean_absolute_difference_in_changes_between_members_as_percent_of_their_mean_size": 17.0}}}, {"quantity": "the principal hyperfine coupling of ¹⁷O, for the shell and along the axis where it's largest in HSE06, in MHz", "methods_and_checks": ["These are calculated by DFT in VASP, in HSE06, a dielectric-dependent PBE0, r²SCAN and PBEsol, all at HSE06's static structure, with no spin–orbit coupling. Even in the hybrids, a small isotropic part can be off by tens of per cent or more for that reason, as each record's tests on radicals show. Each cell has one k-point. For the same spin density a coupling goes as 1/S. Against measured couplings, HSE06's median error in size was 7% for nuclei other than transition-metal guests' own, which passed our check, and 39% for those, which missed it: d³ and d⁵ ions were too small, and the d⁷ and d⁸ ions of Co, Ni and Cu too large."], "members": [{"member": "Al_Ge, S = 1/2", "note": "never the lowest charge", "HSE06": -197.0, "DD-PBE0": -197.0, "r²SCAN": -194.0, "PBEsol": -179.0}, {"member": "As_Ge, S = 1/2", "note": "never the lowest charge", "HSE06": -104.0, "DD-PBE0": -104.0, "r²SCAN": -103.0, "PBEsol": -94.1}, {"member": "F_O, S = 1/2", "HSE06": -84.8, "DD-PBE0": -85.1, "r²SCAN": -85.0, "PBEsol": -78.4}, {"member": "Ga_Ge, S = 1/2", "note": "never the lowest charge", "HSE06": -153.0, "DD-PBE0": -153.0, "r²SCAN": -150.0, "PBEsol": -140.0}, {"member": "N_O, S = 1/2", "note": "never the lowest charge", "HSE06": -54.4, "DD-PBE0": -54.5, "r²SCAN": -55.8, "PBEsol": -51.1}], "agreement": {"margin": 1.0, "all methods": {"on_each_member's_sign": {"agree": 5, "disagree": 0}, "on_each_pair's_order": {"agree": 10, "disagree": 0}}, "DD-PBE0 against HSE06": {"on_each_member's_sign": {"agree": 5, "disagree": 0}, "on_each_pair's_order": {"agree": 10, "disagree": 0}, "mean_difference": -0.08, "mean_absolute_difference_as_percent_of_the_mean_size": 0.1, "mean_absolute_difference_in_changes_between_members_as_percent_of_their_mean_size": 0.2}, "r²SCAN against HSE06": {"on_each_member's_sign": {"agree": 5, "disagree": 0}, "on_each_pair's_order": {"agree": 10, "disagree": 0}, "mean_difference": 1.08, "mean_absolute_difference_as_percent_of_the_mean_size": 1.4, "mean_absolute_difference_in_changes_between_members_as_percent_of_their_mean_size": 3.4}, "PBEsol against HSE06": {"on_each_member's_sign": {"agree": 5, "disagree": 0}, "on_each_pair's_order": {"agree": 10, "disagree": 0}, "mean_difference": 10.1, "mean_absolute_difference_as_percent_of_the_mean_size": 8.5, "mean_absolute_difference_in_changes_between_members_as_percent_of_their_mean_size": 10.2}}}]}